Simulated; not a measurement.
{"property": "nucleation of a metal on a surface: a small cluster", "metal": "Co", "atoms": 3, "substrate": "bare InP(110)", "series": ["Co clusters on bare InP(110), by the number of atoms", "Clusters of 3 atoms on bare InP(110), by the metal", "Clusters of 3 Co atoms, by the substrate"], "slab": "The slab was cut from the bulk crystal, with 5 atomic layers and a bare, relaxed back. The lowest 2 are held. Its cell has 60 atoms.", "method": "Plane-wave PAW DFT, with a dipole correction, a 2×2 k-mesh shifted off Γ and 0.03 eV of Gaussian smearing, from which the energies are extrapolated to none. r²SCAN+rVV10 (cutoff 510 eV) chose the structures. PBEsol (420 eV) and rev-vdW-DF2 (420 eV) relaxed those again wherever they give a value, with no wider search. All are on r²SCAN+rVV10's lattice. In the DFT code each final energy had a search for lower electronic states with collinear spins, which doesn't try every magnetic order. There is no spin–orbit, zero-point or thermal term, and no vibrations were calculated. The free atom is in each method's lowest state, which needn't be the real atom's.", "search": "The learned potentials PET-MAD-S v1.6.0 and PET-OMat-S v1.0.0 (with D3) and a third one relaxed 594 random, grown and altered starts, some of them as deep as the lone adatom, and any that split or came within 4.3 Å of its periodic image was dropped. r²SCAN+rVV10 at 450 eV on a 1×1 k-mesh shifted off Γ began to relax 17 of their low structures, and went on with 4, of which 2 had the full settings. A potential also chose some of the relaxations' steps, but every structure here ends on DFT's own forces (at most 0.06 eV/Å, or 0.08 in the other relaxed methods). PBEsol's values for the lowest cluster of 3 are from another structure, which another search had chosen, and which is 0.14 eV lower in that method. The lone adatom was relaxed from a structure that another search had found. In PBEsol and rev-vdW-DF2 the lone adatom is a lower one, at another site or spin than the one that is printed, from a separate search for its diffusion in the same cell. The clusters had no such search, so that is left out of the agreement on the binding's sign.", "definitions": "On the learned potentials most of this metal's clusters break bonds of this surface, so flat and heaped ones aren't compared. The energies are of the lowest structure that was met by relaxing clusters onto the surface, and include any reaction, so the binding against free atoms is only a lower bound. A positive binding is a gain.", "known_errors": "This method missed our own marks against measurements. In r²SCAN+rVV10, dimers' binding on metals had a median error of 47% (0.09 eV; always guessing the measured median gives 34%), too strong in 6 of 14, with the right sign in 10 of 11 changes over 0.1 eV. Lone atoms' binding, nearly all on metals, had a median error of 26% (0.53 eV; always guessing the measured median gives 15%), too strong in 21 of 26, with the right sign in 48 of 62 changes over 0.1 eV. Whether the flat cluster of six is the lower gave the observed wetting in 50 of 59 pairs, and wrongly said 'wets' in 9 and 'does not wet' in 0, while guessing that metals alone are wetted gets 50. No nitride, silica or passivated face was among these. A search of twice the effort from another seed, on 5 random pairs of this sort, ended over 0.1 eV lower for 3 of 10 structures and as much higher for 1 (by at most 0.6 eV, or 4% of that one's binding against free atoms).", "doubts": ["Some of these results are doubtful; see the notes after them."], "energies_eV": {"binding per atom, against lone adatoms": {"r²SCAN+rVV10": 0.45, "PBEsol": 0.64, "rev-vdW-DF2": 0.47}, "energy per atom over the bulk metal": {"r²SCAN+rVV10": 0.9, "PBEsol": 0.69, "rev-vdW-DF2": 0.65}, "binding per atom, against free atoms": {"r²SCAN+rVV10": 3.99, "PBEsol": 5.13, "rev-vdW-DF2": 4.52}}, "structures_in_r²SCAN+rVV10": {"surface_cell_ang": [[12.49, 0.0], [0.0, 11.77]], "lowest": {"shape": "planar", "distances_between_neighbours_ang": [2.53, 2.58], "each_atom's_nearest_in_the_slab_ang": ["P 2.30, P 2.31, P 2.39", "P 2.21, P 2.23, P 2.27, In 2.52", "P 2.16, P 2.18, P 2.28"], "heights_over_the_clean_slab's_highest_atom_but_H_ang": [-0.65, -1.51, -0.57], "slab_bonds_parted": {"In–P": 6}, "largest_move_of_a_slab_atom_but_H_ang": 3.68, "bader_charge_e": 0.98, "atoms'_Hirshfeld_moments_muB": [2.0, 1.5, -0.7], "moment_of_the_cell_muB": 3.0, "highest_filled_and_lowest_empty_level_on_the_mesh_from_the_vacuum_eV": [-4.48, -3.81], "binding_within_the_cluster_lifted_off_and_frozen_eV": 3.27, "binding_of_that_frozen_cluster_to_the_slab_eV": 8.71, "distance_to_its_periodic_image_ang": 8.3, "atoms_from_its_middle_ang": ["Co -2.09 0.50 0.26", "Co -0.02 -0.76 -0.60", "Co 2.11 0.25 0.34"], "nearest_slab_atoms_ang": ["P 2.08 -1.24 -1.22", "P 0.10 1.01 0.72", "P -2.14 -1.28 -1.21", "P 4.07 1.31 0.80", "P -4.22 1.45 0.81", "In -0.09 -3.16 -1.37", "In 2.06 -1.76 1.98", "In -0.09 2.69 -1.25"]}}, "lone_adatom": {"binding_against_the_free_atom_eV": {"r²SCAN+rVV10": 3.54, "PBEsol": 4.48, "rev-vdW-DF2": 4.06}, "in_r²SCAN+rVV10": {"each_atom's_nearest_in_the_slab_ang": ["P 2.28, P 2.29, P 2.29"], "heights_over_the_clean_slab's_highest_atom_but_H_ang": [-0.62], "slab_bonds_parted": {"In–P": 2}, "largest_move_of_a_slab_atom_but_H_ang": 2.93, "bader_charge_e": 0.49, "atoms'_Hirshfeld_moments_muB": [2.2], "moment_of_the_cell_muB": 3.0, "highest_filled_and_lowest_empty_level_on_the_mesh_from_the_vacuum_eV": [-4.89, -3.91]}}, "free_atom's_unpaired_electrons": {"r²SCAN+rVV10": 3.0, "PBEsol": 3.0, "rev-vdW-DF2": 3.0, "HSE06+D3(BJ)": 3.0}, "bulk_metal_cohesive_energy_eV": {"r²SCAN+rVV10": 4.89, "PBEsol": 5.82, "rev-vdW-DF2": 5.17}, "fcc_Co_over_the_hcp_that_is_the_reference_eV": {"r²SCAN+rVV10": -0.04, "PBEsol": 0.02, "rev-vdW-DF2": 0.02}, "clean_slab_in_r²SCAN+rVV10": {"band_edges_from_the_vacuum_on_a_2x2_mesh_through_Gamma_eV": [-5.41, -4.07]}, "other_runs": "Those of the lone adatom, the clean slab and the other references are in this pair's record of two atoms, and each smaller cluster's in its own.", "notes_on_the_results": {"doubts": ["The lone adatom lies 0.6 Å below the slab's highest atom but H, and so in the surface or a hollow of it.", "An atom of the lowest cluster of 2 lies 1.6 Å below the slab's highest atom but H, and so in the surface or a hollow of it.", "Under the lowest cluster, a slab atom over 4.5 Å away moved by 3.7 Å, so its energy may include a change of the surface itself.", "An atom of the lowest cluster lies 1.5 Å below the slab's highest atom but H, and so in the surface or a hollow of it.", "On the learned potentials, bonds of the slab parted under 53% of the clusters of four that were let down on it. Such structures are many, so a lower one may well have been missed, for the lone adatom too.", "The program questioned the state or energy of the lowest cluster of 2 in HSE06+D3(BJ) (dispersion_reference_change)."]}, "run_times": ["relaxations with a learned potential, and not DFT, 2 runs (63 atoms): 6 to 15 s each on one shared H100.", "search for a cluster's structures on the learned potential PET-MAD-S v1.6.0 (63 atoms): 863 s on 8 vCPUs (AMD EPYC).", "search for a cluster's structures on the learned potential PET-OMat-S v1.0.0 (63 atoms): 685 s on 8 vCPUs (AMD EPYC).", "r²SCAN+rVV10 points of a first look at a cluster, in the DFT code, 5 runs (63 atoms): 107 to 247 s each on 8 vCPUs (AMD EPYC, Intel Xeon).", "r²SCAN+rVV10 points of a first look at a cluster (first steps chosen on PET-MAD-S v1.6.0, corrected to them), in the DFT code, 3 runs (63 atoms): 133 to 433 s each on 8 vCPUs (AMD EPYC, Intel Xeon).", "r²SCAN+rVV10 points of a first look at a cluster (first steps chosen on PET-OMat-S v1.0.0, corrected to them), in the DFT code (63 atoms): 140 s on 8 vCPUs (AMD EPYC).", "r²SCAN+rVV10 points that relax a cluster (first steps chosen on PET-MAD-S v1.6.0, corrected to them), in the DFT code (63 atoms): 146 s on 8 vCPUs (AMD EPYC).", "r²SCAN+rVV10 points that relax a cluster, with the search for lower states (first steps chosen on PET-MAD-S v1.6.0, corrected to them), in the DFT code (63 atoms): 2,989 s on 16 vCPUs (AMD EPYC 9755).", "search for a cluster's structures at the lone adatom's depth, on the learned potential PET-MAD-S v1.6.0, 2 runs (63 atoms): 160 to 209 s each on 16 vCPUs (AMD EPYC).", "search for a cluster's structures at the lone adatom's depth, on the learned potential PET-OMat-S v1.0.0, 2 runs (63 atoms): 108 to 160 s each on 16 vCPUs (AMD EPYC).", "r²SCAN+rVV10 points of a first look at a cluster (first steps chosen on PET-MAD-S v1.6.0, corrected to them), in the DFT code, 4 runs (63 atoms): 19 to 30 s each on one H100.", "r²SCAN+rVV10 points of a first look at a cluster (first steps chosen on PET-OMat-S v1.0.0, corrected to them), in the DFT code, 4 runs (63 atoms): 20 to 28 s each on one H100.", "r²SCAN+rVV10 points that relax a cluster (first steps chosen on PET-OMat-S v1.0.0, corrected to them), in the DFT code, 2 runs (63 atoms): 20 to 30 s each on one H100.", "r²SCAN+rVV10 points that relax a cluster (first steps chosen on PET-MAD-S v1.6.0, corrected to them), in the DFT code (63 atoms): 30 s on one H100.", "r²SCAN+rVV10 points that relax a cluster, with the search for lower states (first steps chosen on PET-OMat-S v1.0.0, corrected to them), in the DFT code (63 atoms): 54 s on one H100.", "PBEsol points that relax a cluster, with the search for lower states (first steps chosen on PET-OMat-S v1.0.0, corrected to them), in the DFT code (63 atoms): 54 s on one H100.", "rev-vdW-DF2 points that relax a cluster, with the search for lower states (first steps chosen on PET-OMat-S v1.0.0, corrected to them), in the DFT code (63 atoms): 42 s on one H100.", "r²SCAN+rVV10 single points of a cluster lifted off its slab, with the search for lower states, in the DFT code (3 atoms): 35 s on one H100."]}